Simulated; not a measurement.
{"reaction": "Al(CH3)3 + N2H4 → Al(NH2NH)(CH3)2 + CH4", "what": "Protolysis in the gas: the NH2NH of N2H4 takes the place of CH3 on Al, and that leaves with its H.", "about": "One reaction of two uncharged molecules in the gas. The first is a precursor for atomic layer or chemical vapour deposition, a fragment of one or the product of its earlier exchanges, and the other a co-reactant, etchant, by-product or radical that it may meet. Such reactions run where doses overlap, and are only analogues of those on a surface. The reaction was listed by rule, so the same pair may react faster in another way, and its molecules may never have been made. Each is taken as a monomer, though some, such as BH3 and many of Al's, dimerise. Formulas show which atoms are joined, and no multiple bonds.", "method": {"program": "PySCF 2.15.1, in Gaussian basis sets with density fitting. Elements beyond Kr have scalar-relativistic core potentials, and lighter ones no relativity.", "search": "The learned potential OrbMol-v2 searched each molecule's shapes, conformers and spins. It sought the path from random guesses with the bonds half made, and by drawing the free molecules together, and followed each saddle down on both sides. Isomers of one complex are taken to interconvert freely.", "structures": "The lowest few forms of each molecule and the lowest path's saddles were relaxed in ωB97X-D3(BJ), in def2-TZVP with def2-SVP on C and H. So were that path's intermediates, and the reactants' complex and the deepest one where the potential binds them by over 34 kJ/mol, in one whole spin. That functional also gave the harmonic vibrations (by finite differences), the dipoles, the Mayer bond orders and the Hirshfeld charges, whose free atoms are spherical, spin-restricted Hartree–Fock ones.", "energies": "Single points on those structures in def2-TZVPD, with no counterpoise correction. ωB97M-V is the main method, and each molecule has the spin that is lowest in it. Open shells are unrestricted, and so is a singlet saddle, pair's complex or molecule with a partly filled d shell, where ωB97X-D3(BJ) finds that lower. Those states were tested for stability only in that functional, from which the others start. The d⁰ molecules of Cr, Ru and Os were tested too, unless a doubt says otherwise, but are taken as open shells only where all four functionals prefer that by 8 kJ/mol or more, since exact exchange favours it. Other singlet molecules are restricted and untested. r²SCAN has no exact exchange, and usually puts barriers too low. Spin–orbit coupling is left out, but for the levels of free O, OH and halogen atoms, which are from separate first-order PBE0 runs in our DFT code.", "CCSD(T)": "On restricted Hartree–Fock orbitals with a frozen core, in def2-TZVPP, plus MP2's change on going to def2-QZVPP. It isn't extrapolated to a complete basis. Transition metals' outer s and p shells, and the d shells of Ga to Br and In to I, are correlated in these valence bases with no counterpoise correction, which overbinds their saddles and complexes (by up to 26 kJ/mol, or 39%, in a few tests in MP2).", "thermal_terms": "Ideal gases at 1 bar, of rigid rotors with unscaled harmonic vibrations, each in one conformer. The entropy of modes under about 100 cm⁻¹ is damped by Grimme's formula. All the methods share these terms.", "rates": "Transition-state theory from the free reactants over each saddle, with Eckart's tunnelling. That is in series with their meeting, as hard spheres 5 Å across, and with the products' parting, by detailed balance with such a meeting (or for a single product, with its falling apart at kT/h). They're forward rates, in the limit of high pressure, with any complex in a steady state. An error of 10 kJ/mol changes one eightfold at 300 °C. The shared entropies' error can be tenfold too, and isn't in the spread."}, "known_errors": ["Against measurements on small molecules, ωB97M-V missed three of our five marks. Its reaction enthalpies are off by 7 kJ/mol on average (8%) in 27 cases with no transition metal, which passed, and by 20 (24%) in 14 with one, which missed. Its 16 rates of abstraction are off threefold on average, which passed. Its 12 other rates are off twentyfold, and their changes between like cases by 106%, which missed. The worst are its only two of transition metals: Ti(NMe2)4 with NH3 is ten million times too slow, for no known reason, and Fe(CO)4 with H2, which changes spin, 20,000 times too fast. Its 20 activation energies are off by 7 kJ/mol (42%), which missed. In that order CCSD(T), which lacks that Ti case, is off by 6%, 16%, elevenfold, eightfold and 21%. Four more cases have no calculated rate. Nearly all the rates are of silanes and germanes, and none is of Mo, W, Ru, Rh or Ir, nor of an exchange between centres, a silylation, an addition to an oxo or a transfer of O.", "In 47 random cases with a rate, most of them small, a separate search from other random starts gave one over ten times higher in 1 (2%), by 300,000 times, and over ten times lower in 2.", "DFT refines only the potential's lowest saddle for a stage, unless that fails. "], "molecules": {"Al(CH3)3": {"spin": "singlet", "reacting_bonds": ["Al–C 1.96 Å, order 1.05"], "dipole_D": 0.01, "symmetry_number": 6}, "N2H4": {"spin": "singlet", "reacting_bonds": ["H–N 1.02 Å, order 0.99"], "dipole_D": 2.04, "symmetry_number": 2}, "Al(NH2NH)(CH3)2": {"spin": "singlet", "reacting_bonds": ["Al–N 1.84 Å, order 0.86; summed over that group's 2 donor atoms, 1.37"], "charges_e": ["Al +0.52"], "dipole_D": 2.79, "symmetry_number": 1}, "CH4": {"spin": "singlet", "reacting_bonds": ["H–C 1.10 Å, order 1.00"], "dipole_D": 0.0, "symmetry_number": 12}}, "reaction_enthalpy_at_298_K_kJ_mol": {"ωB97M-V": -102.1, "PW6B95-D3(BJ)": -105.8, "PBE0-D3(BJ)": -98.3, "r²SCAN-D4": -109.2, "CCSD(T)": -105.8, "range": "10.9 kJ/mol, 10% of their mean size", "signs": "agree"}, "of_which_zero_point_kJ_mol": -0.3, "reaction_entropy_at_298_K_J_mol_K": -28.6, "ωB97M-V_reaction_free_energy_at_1_bar_kJ_mol": {"100 °C": -91.9, "200 °C": -89.8, "300 °C": -87.8, "400 °C": -85.9}, "paths": [{"whole_spin": "singlet", "tries": 128, "path": "The lowest found. A lower one may exist.", "stages": [{"saddle_between": "the reactants' complex and the products' complex, by descents on the potential, whose saddle is like this one", "imaginary_mode_cm-1": "1479i", "enthalpy_over_the_free_reactants_at_298_K_kJ_mol": {"ωB97M-V": 16.5, "PW6B95-D3(BJ)": 15.8, "PBE0-D3(BJ)": 3.4, "r²SCAN-D4": -5.8, "CCSD(T)": 17.9, "range": "23.7 kJ/mol, 199% of their mean size", "signs": "differ"}, "of_which_zero_point_kJ_mol": -3.2, "entropy_at_298_K_J_mol_K": -162.0, "parting": ["Al–C 2.18 Å, order 0.58", "H–N 1.34 Å, order 0.39"], "forming": ["Al–N 1.92 Å, order 0.67; summed over that group's 2 donor atoms, 0.73", "H–C 1.42 Å, order 0.45"], "other_bonds_between_the_two": ["Al–H 1.79 Å, order 0.17"], "charge_on_the_first_reactants_atoms_e": -0.02, "structure_Å": "Al 0.00 0.00 0.00; C 1.48 1.58 0.28; H 2.14 1.94 -0.53; H 1.42 2.34 1.07; H 2.03 0.73 0.73; C 0.70 -1.21 -1.37; H -0.06 -1.95 -1.67; H 1.57 -1.77 -1.01; H 1.01 -0.67 -2.28; C -0.63 -0.55 1.77; H 0.10 -1.21 2.26; H -0.81 0.30 2.45; H -1.58 -1.12 1.70; N -2.02 2.13 0.02; H -1.58 2.90 0.52; H -2.40 1.50 0.73; N -1.03 1.44 -0.74; H -1.27 1.51 -1.73; H 0.22 1.74 -0.37"}], "lowest_complexes_found": [{"what": "the reactants' complex", "enthalpy_over_the_free_reactants_at_298_K_kJ_mol": {"ωB97M-V": -102.7, "PW6B95-D3(BJ)": -100.0, "PBE0-D3(BJ)": -104.0, "r²SCAN-D4": -107.0, "range": "7.0 kJ/mol, 7% of their mean size", "signs": "agree"}, "entropy_at_298_K_J_mol_K": -154.9, "parting": ["Al–C 1.98 Å, order 1.00", "H–N 1.01 Å, order 0.98"], "forming": ["Al–N 2.08 Å, order 0.48; summed over that group's 2 donor atoms, 0.50", "H–C 2.54 Å, order 0.03"], "charge_on_the_first_reactants_atoms_e": -0.3}]}], "rates": {"°C": [100, 200, 300, 400], "log10_rate_constant_cm3_per_molecule_and_s": {"ωB97M-V": [-16.6, -16.0, -15.6, -15.3], "PW6B95-D3(BJ)": [-16.5, -16.0, -15.6, -15.2], "PBE0-D3(BJ)": [-15.0, -14.7, -14.5, -14.3], "r²SCAN-D4": [-14.0, -13.9, -13.8, -13.7], "CCSD(T)": [-16.8, -16.2, -15.7, -15.4], "range": [2.8, 2.3, 1.9, 1.7]}, "ωB97M-V_log10_chance_per_collision": [-7.3, -6.8, -6.4, -6.1], "ωB97M-V_limited_at_300_°C_by": "a saddle", "ωB97M-V_tunnelling_factor_at_the_highest_saddle": [3.6, 2.2, 1.7, 1.5]}, "run_times": ["search over shapes, conformers and spins, with the learned potential OrbMol-v2, 4 runs (5 to 14 atoms): 9 to 37 s each on 4 vCPUs (AMD EPYC, Intel Xeon).", "ωB97X-D3(BJ) relaxations and vibrations, and single points in four functionals, in PySCF, 3 runs (5 to 13 atoms): 15 to 320 s each on 4 vCPUs (AMD EPYC).", "ωB97X-D3(BJ) relaxations and vibrations, and single points in four functionals, in PySCF (14 atoms): 280 s on 8 vCPUs (AMD EPYC).", "search for a reaction's path, with the learned potential OrbMol-v2, 2 runs (19 atoms): 258 to 477 s each on 16 vCPUs (AMD EPYC, Intel Xeon).", "ωB97X-D3(BJ) saddle search and vibrations, and single points in four functionals, in PySCF (19 atoms): 537 s on 8 vCPUs (AMD EPYC).", "ωB97X-D3(BJ) relaxation of a complex, its vibrations, and single points in four functionals, in PySCF (19 atoms): 573 s on 8 vCPUs (AMD EPYC).", "CCSD(T) in a triple-zeta basis, and MP2 in that and a quadruple-zeta one, in PySCF (19 atoms): 1,526 s on 16 vCPUs (Intel Xeon).", "CCSD(T) in a triple-zeta basis, and MP2 in that and a quadruple-zeta one, in PySCF, 2 runs (13 to 14 atoms): 398 to 410 s each on 8 vCPUs (AMD EPYC).", "CCSD(T) in a triple-zeta basis, and MP2 in that and a quadruple-zeta one, in PySCF, 2 runs (5 to 6 atoms): 7 to 22 s each on 4 vCPUs (AMD EPYC)."]}